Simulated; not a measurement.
{"material": "Pnma TiSi(001) on P-4m2 AlInP₂(100) [zincblende (110)]", "family": "metals on semiconductors and insulators", "design": {"substrate": "AlInP2", "film": "TiSi", "fit": 1}, "method": "One abrupt interface between two stoichiometric slabs in vacuum, at 0 K, with the film strained to the substrate. Indices are on the axes of each space group's standard setting. Each crystal was relaxed beforehand in r²SCAN+rVV10 in VASP. The learned potential PET-MAD ranked its faces and endings, and with D3 chose the arrangement, and but for magnetic metals and some other magnets set the film's thinning and inner displacements and each slab's far face, which DFT holds as they are. r²SCAN+rVV10 in our DFT code (PAW, 480 eV, dipole correction) relaxed up to 6 Å on each side of the interface, and the same atoms of each slab alone, for up to three pairs of endings. The values are those of the pair with the highest work of separation less the cost of its two cuts, which is the potential's less what the bare slabs gain in DFT. Band edges are those of the unstrained bulk crystals in HSE06, plus any spin–orbit shift from r²SCAN in VASP, lined up by the atoms' potentials in each slab's middle, and followed to the interface along any field there.", "check_against_measurements": {"summary": "The barriers were compared with published measurements on 249 pairs, whatever face was measured and with a pair's two barriers related by its measured gap, and were 0.45 eV off for electrons and 0.53 for holes (root mean square), with the largest misses on wide gaps. Their differences between two substrates under one metal beat predicting none, though for electrons only narrowly without the gaps of over 5 eV, but those between two metals on one substrate didn't: they were 0.44 eV off against 0.38, though 70% of those measured at 0.2 eV or more had the right sign. The works were compared with those of 62 pairs, mostly from liquid drops on ceramics or glass and then raised by 28% (the median by which the solid metals' calculated surface energies exceed their liquids' measured surface tensions), and were 0.76 J/m² too high on average, most of all on nitrides, SiC and diamond, and their differences were worse than predicting none (1.04 against 0.54 J/m²). The dipole is unchecked. Where two metals' barriers were calculated to differ by 0.65 eV or more, the measured difference was typically a third of that, so a ranking of metals is the calculation's, and may not hold in real contacts. The 25 electron barriers that were calculated at 0.6 eV or less, with 1.5 eV or more for holes, were 0.5 eV too low on average. About a fifth of the library was added after this comparison: most of its magnets, ordered alloys and semimetals, every crystal of over 24 atoms, and those with Pr, Nd or a noble gas. Eleven electron barriers with those metals, seven of them Cr's, were then 0.77 eV off, or 0.43 without Cr on BN, which was 2.2 eV too low. Three more were stopped unfinished.", "properties": {"electron barrier": {"bar": "missed, with an error in a change of substrate of 0.63 eV, against a bar of 0.40 and 1.31 for predicting no change", "least_change_taken_as_resolved": "0.65 eV"}, "hole barrier": {"bar": "missed, with an error in a change of substrate of 0.80 eV, against a bar of 0.40 and 1.71 for predicting no change", "least_change_taken_as_resolved": "0.8 eV"}}, "failed": {"a barrier's change between two metals on one substrate": "an error of 0.44 eV, against a bar of 0.40 and 0.38 for predicting no change", "work of separation": "an error in a change of 1.04 J/m², against a bar of 0.45 and 0.54 for predicting no change"}}, "known_limit": "Against measurements of liquid metals on crystals with a gap, this method's works of separation did worse than predicting no change. They are those of ideal, clean faces, and can be many times the measured ones, above all on diamond, SiC and nitrides.", "warnings": ["Under this face, AlInP₂'s ordered cell has planes with unlike shares of In and Al, where a random alloy's are alike. So its bare levels and the values belong to this ordering and ending, and needn't be the alloy's.", "AlInP₂ is a small ordered cell, which stands for a crystal whose mixed atoms are usually disordered. Its gap and band edges may differ from a random one's by a few tenths of an eV.", "Nothing tests how far the two crystals would react in time, or whether this interface could be grown. Other faces, endings or oxygen contents can give very different values."], "caution": "Some of these results are doubtful; see the notes after them.", "substrate": {"formula": "AlInP2", "space_group": "P-4m2", "lattice_lengths_A": [4.0, 4.0, 5.688], "face": "(100)", "cells_in_the_ending": 1, "outer_planes_before_relaxing": "AlP, InP at 2.0 Å", "on_the_relaxed_bare_face": "each element's outermost atom lies at a depth of 0.0 Å for P, 0.7 Å for Al and 2.1 Å for In", "hse06_gap_eV": 2.19, "r2scan_rvv10_gap_without_spin_orbit_coupling_eV": 1.84, "spin_orbit_coupling_included": true, "bare_ionisation_energy_eV": 5.94, "bare_electron_affinity_eV": 3.76}, "film": {"formula": "TiSi", "space_group": "Pnma", "lattice_lengths_A": [6.5, 3.627, 4.988], "face": "(001)", "cells_in_the_ending": 1, "outer_planes_before_relaxing": "TiSi, TiSi at 1.2 Å, TiSi at 2.5 Å", "on_the_relaxed_bare_face": "each element's outermost atom lies at a depth of 0.0 Å for Si and 0.1 Å for Ti", "note": "The lattice lengths are the unstrained crystal's, and the bare levels the strained film's.", "bare_work_function_eV": 3.99}, "fit": "5 cells of TiSi(001) on 5 of AlInP₂(100), with [120] along [02-1], in 113.7 Å² and 200 atoms; the film is strained by +1.4% and −4.9% in the plane and +1.1% along its normal", "values": {"electron_barrier_eV": 0.85, "hole_barrier_eV": 1.34, "work_of_separation_J_per_m2": 1.42, "shortest_distance_across_A": 2.27, "interface_dipole_eV": -0.62}, "standard_errors": {"work_of_separation_J_per_m2": 0.01, "electron_barrier_eV": 0.05, "hole_barrier_eV": 0.05, "interface_dipole_eV": 0.03, "shortest_distance_across_A": 0.01}, "definitions": {"electron_barrier_eV": "The substrate's conduction edge less the Fermi level.", "hole_barrier_eV": "The Fermi level less the substrate's valence edge.", "work_of_separation_J_per_m2": "The energy to part the interface into two relaxed slabs, with the film still strained.", "shortest_distance_across_A": "The shortest distance between an atom of the substrate and one of the film.", "interface_dipole_eV": "How far joining raises the film's levels against the substrate's, from where a common vacuum level puts them.", "standard_errors": "Rough allowances for tied endings, a field in a slab, charge in r²SCAN's bands or a semimetal's gap on the k-mesh. They aren't statistical, and leave out the method's own error."}, "search": ["the learned potential PET-MAD, with D3's dispersion, relaxed 32 placings of 2 pairs of endings, and has a work of separation of 1.52 J/m² for this one", "AlInP₂ ends, before relaxing and in one cell of its face, in AlP, InP at 2.0 Å", "TiSi ends, before relaxing and in one cell of its face, in TiSi, TiSi at 1.2 Å, TiSi at 2.5 Å", "AlInP₂'s indices are on its ordered cell's axes, and its (100) is the (110) face of its parent zincblende"], "other_endings": ["in the same DFT with AlInP₂ ending in InP, AlP at 2.0 Å, which ranks 0.01 J/m² behind: electron barrier 0.95 eV, hole barrier 1.24 eV, dipole −0.55 eV and work of separation 1.41 J/m², with a bare ionisation energy of 5.78 eV for AlInP₂ and Si–P nearest across (its joined cell's furthest atom, of In, moved 0.92 Å; less sure, for the start of a reaction or of mixing)", "another pair of endings ties with the first, in this ranking or in the potential's alone, so its values could have come first"], "bonding": "shortest distance across 2.27 Å (Si–P, the film's atom first); contacts within 1.17 times their covalent radii and 0.7 Å of both atoms' shortest: Si–P 2.6 per nm² at 2.27–2.29 Å, Ti–P 7.0 per nm² at 2.41–2.90 Å, Ti–Al 7.0 per nm² at 2.56–3.17 Å, Si–Al 2.6 per nm² at 2.58–2.62 Å", "structure": {"cell_A": [[-7.999, 5.688, 0.0], [-4.0, -11.376, 0.0], [0.0, 0.0, 44.8]], "symbols": "In P Al P In P Al P In P Al P In P Al P In P Al P In P Al P In P Al P In P Al P In P Al P In P Al P In P Al P In P Al P In P Al P In P Al P In P Al P In P Al P In P Al P In P Al P In P Al P In P Al P In P Al P In P Al P In P Al P In P Al P In P Al P Ti Si Si Ti Ti Si Si Ti Ti Si Si Ti Ti Si Si Ti Ti Si Si Ti Ti Si Si Ti Ti Si Si Ti Ti Si Si Ti Ti Si Si Ti Ti Si Si Ti Ti Si Si Ti Ti Si Si Ti Ti Si Si Ti Ti Si Si Ti Ti Si Si Ti Ti Si Si Ti Ti Si Si Ti Ti Si Si Ti Ti Si Si Ti Ti Si Si Ti Ti Si Si Ti Ti Si Si Ti Ti Si Si Ti Ti Si Si Ti Ti Si Si Ti", "substrate_atoms": 100, "positions_from_the_learned_potential_A": [[-8.01, -6.11, 7.43], [-6.0, -1.75, 6.85], [-6.0, -2.87, 8.94], [-8.0, -4.16, 8.99], [-8.0, -5.71, 11.03], [-6.0, -1.58, 10.98], [-6.0, -2.84, 12.99], [-8.0, -4.14, 12.99], [-8.0, -5.69, 14.99], [-6.0, -1.55, 14.99], [-6.0, -2.84, 16.99], [-8.0, -4.14, 16.99], [-8.0, -5.69, 18.99], [-6.0, -1.55, 18.99], [-5.97, -2.96, 20.88], [-8.03, -4.13, 20.99], [-8.03, -5.61, 23.03], [-6.01, -1.64, 22.78], [-6.49, -2.55, 24.86], [-7.9, -4.44, 25.26], [-8.01, -0.42, 7.43], [-6.0, 3.94, 6.85], [-6.0, 2.82, 8.94], [-8.0, 1.53, 8.99], [-8.0, -0.02, 11.03], [-6.0, 4.11, 10.98], [-6.0, 2.84, 12.99], [-8.0, 1.55, 12.99], [-8.0, -0.0, 14.99], [-6.0, 4.14, 14.99], [-6.0, 2.84, 16.99], [-8.0, 1.55, 16.99], [-8.0, -0.0, 18.99], [-6.0, 4.14, 18.99], [-5.99, 2.86, 20.96], [-8.0, 1.6, 20.94], [-8.02, -0.09, 22.77], [-6.09, 4.32, 22.82], [-6.16, 2.86, 24.62], [-7.89, 1.2, 24.94], [-4.01, -6.11, 7.43], [-2.0, -1.75, 6.85], [-2.0, -2.87, 8.94], [-4.0, -4.16, 8.99], [-4.0, -5.71, 11.03], [-2.0, -1.58, 10.98], [-2.0, -2.84, 12.99], [-4.0, -4.14, 12.99], [-4.0, -5.69, 14.99], [-2.0, -1.55, 14.99], [-2.0, -2.84, 16.99], [-4.0, -4.14, 16.99], [-4.0, -5.69, 18.99], [-2.0, -1.55, 18.99], [-2.0, -2.83, 21.03], [-3.95, -4.21, 21.08], [-3.93, -5.77, 23.15], [-1.94, -1.61, 23.13], [-1.76, -2.91, 25.19], [-3.86, -4.11, 25.25], [-4.01, -0.42, 7.43], [-6.0, -7.44, 6.85], [-6.0, -8.56, 8.94], [-4.0, 1.53, 8.99], [-4.0, -0.02, 11.03], [-6.0, -7.27, 10.98], [-6.0, -8.53, 12.99], [-4.0, 1.55, 12.99], [-4.0, -0.0, 14.99], [-6.0, -7.24, 14.99], [-6.0, -8.53, 16.99], [-4.0, 1.55, 16.99], [-4.0, -0.0, 18.99], [-6.0, -7.24, 18.99], [-6.03, -8.51, 20.97], [-4.0, 1.53, 21.03], [-4.0, -0.16, 22.96], [-6.06, -7.17, 22.91], [-6.51, -8.29, 24.93], [-4.25, 1.53, 24.78], [-8.01, 5.27, 7.43], [-10.0, -1.75, 6.85], [-10.0, -2.87, 8.94], [-4.0, -9.85, 8.99], [-8.0, 5.67, 11.03], [-10.0, -1.58, 10.98], [-10.0, -2.84, 12.99], [-4.0, -9.83, 12.99], [0.0, 0.0, 14.99], [-10.0, -1.55, 14.99], [-10.0, -2.84, 16.99], [-4.0, -9.83, 16.99], [0.0, 0.0, 18.99], [-10.0, -1.55, 18.99], [-10.01, -2.82, 21.02], [-4.03, -9.78, 20.99], [-4.09, -11.21, 23.06], [-9.96, -1.67, 23.13], [-9.06, -2.21, 25.39], [-4.45, -9.65, 25.1], [-2.64, -3.78, 37.84], [-8.55, 0.53, 37.95], [-3.86, -5.77, 37.0], [-6.07, -4.38, 36.71], [-9.48, 0.35, 35.49], [-3.69, -3.95, 35.43], [-6.88, -4.52, 34.33], [-4.69, -5.91, 34.27], [-2.85, -3.82, 33.0], [-8.65, 0.47, 32.9], [-3.85, -5.78, 31.84], [-6.04, -4.4, 31.74], [-9.51, 0.35, 30.52], [-3.69, -3.96, 30.4], [-6.86, -4.57, 29.3], [-4.64, -5.91, 29.19], [-2.96, -3.77, 27.96], [-8.8, 0.53, 27.92], [-3.67, -5.85, 26.69], [-5.92, -4.41, 26.84], [-3.44, -0.36, 37.84], [-1.35, -1.75, 37.95], [-4.66, -2.36, 37.0], [-6.87, -0.96, 36.71], [-2.28, -1.93, 35.49], [-4.49, -0.54, 35.43], [-7.68, -1.11, 34.33], [-5.49, -2.5, 34.27], [-3.65, -0.41, 33.0], [-1.46, -1.8, 32.9], [-4.65, -2.37, 31.84], [-6.84, -0.98, 31.76], [-2.32, -1.91, 30.5], [-4.51, -0.53, 30.43], [-7.7, -1.07, 29.36], [-5.49, -2.49, 29.26], [-3.66, -0.42, 28.09], [-1.53, -1.8, 27.77], [-4.76, -2.16, 26.78], [-6.96, -0.77, 26.81], [-9.84, -1.5, 37.84], [-7.75, -2.88, 37.95], [-11.06, -3.5, 37.0], [-5.27, -7.79, 36.71], [-8.68, -3.07, 35.49], [-2.89, -7.37, 35.43], [-6.08, -7.94, 34.33], [-3.89, -9.32, 34.27], [-10.05, -1.55, 33.0], [-7.85, -2.94, 32.9], [-11.05, -3.51, 31.84], [-5.23, -7.81, 31.77], [-8.66, -3.07, 30.48], [-2.87, -7.38, 30.39], [-6.05, -7.95, 29.37], [-3.83, -9.34, 29.18], [-10.01, -1.59, 27.99], [-7.8, -2.89, 27.91], [-10.85, -3.54, 26.7], [-5.0, -7.86, 26.97], [-9.04, -4.92, 37.84], [-6.95, -6.3, 37.95], [-10.26, -6.91, 37.0], [-0.47, 0.17, 36.71], [-7.88, -6.48, 35.49], [-10.09, -5.09, 35.43], [-1.28, 0.03, 34.33], [-7.09, 4.33, 34.27], [-9.25, -4.96, 33.0], [-7.05, -6.35, 32.9], [-10.25, -6.92, 31.84], [-0.43, 0.15, 31.76], [-7.87, -6.49, 30.48], [-10.04, -5.1, 30.35], [-1.26, 0.01, 29.36], [-7.06, 4.3, 29.19], [-9.11, -5.01, 27.83], [-6.98, -6.44, 27.73], [-10.11, -6.95, 26.68], [-0.27, 0.11, 26.9], [-8.24, -8.33, 37.84], [-6.15, -9.71, 37.95], [-5.46, 1.05, 37.0], [-7.67, 2.45, 36.71], [-3.08, 1.48, 35.49], [-5.29, 2.87, 35.43], [-8.48, 2.3, 34.33], [-6.29, 0.92, 34.27], [-4.45, 3.0, 33.0], [-6.25, -9.76, 32.9], [-5.45, 1.04, 31.84], [-7.64, 2.43, 31.76], [-3.08, 1.47, 30.5], [-5.27, 2.87, 30.42], [-8.54, 2.33, 29.38], [-6.29, 0.95, 29.22], [-4.43, 3.0, 28.06], [-2.25, 1.59, 27.88], [-5.26, 1.05, 26.75], [-7.57, 2.46, 26.95]], "relaxed_positions_A": [[-8.01, -6.11, 7.43], [-6.0, -1.75, 6.85], [-6.0, -2.87, 8.94], [-8.0, -4.16, 8.99], [-8.0, -5.71, 11.03], [-6.0, -1.58, 10.98], [-6.0, -2.84, 12.99], [-8.0, -4.14, 12.99], [-8.0, -5.69, 14.99], [-6.0, -1.55, 14.99], [-6.0, -2.84, 16.99], [-8.0, -4.14, 16.99], [-8.0, -5.69, 18.99], [-6.0, -1.55, 18.99], [-5.98, -2.96, 20.89], [-8.03, -4.13, 20.98], [-8.05, -5.6, 23.04], [-6.02, -1.63, 22.79], [-6.48, -2.59, 24.86], [-7.95, -4.45, 25.28], [-8.01, -0.42, 7.43], [-6.0, 3.94, 6.85], [-6.0, 2.82, 8.94], [-8.0, 1.53, 8.99], [-8.0, -0.02, 11.03], [-6.0, 4.11, 10.98], [-6.0, 2.84, 12.99], [-8.0, 1.55, 12.99], [-8.0, 0.0, 14.99], [-6.0, 4.14, 14.99], [-6.0, 2.84, 16.99], [-8.0, 1.55, 16.99], [-8.0, 0.0, 18.99], [-6.0, 4.14, 18.99], [-5.99, 2.85, 20.96], [-8.0, 1.6, 20.94], [-8.02, -0.08, 22.78], [-6.1, 4.32, 22.81], [-6.15, 2.91, 24.64], [-7.85, 1.2, 24.95], [-4.01, -6.11, 7.43], [-2.0, -1.75, 6.85], [-2.0, -2.87, 8.94], [-4.0, -4.16, 8.99], [-4.0, -5.71, 11.03], [-2.0, -1.58, 10.98], [-2.0, -2.84, 12.99], [-4.0, -4.14, 12.99], [-4.0, -5.69, 14.99], [-2.0, -1.55, 14.99], [-2.0, -2.84, 16.99], [-4.0, -4.14, 16.99], [-4.0, -5.69, 18.99], [-2.0, -1.55, 18.99], [-2.01, -2.83, 21.03], [-3.96, -4.21, 21.08], [-3.93, -5.75, 23.16], [-1.96, -1.64, 23.15], [-1.7, -2.91, 25.23], [-3.84, -4.1, 25.31], [-4.01, -0.42, 7.43], [-6.0, -7.44, 6.85], [-6.0, -8.56, 8.94], [-4.0, 1.53, 8.99], [-4.0, -0.02, 11.03], [-6.0, -7.27, 10.98], [-6.0, -8.53, 12.99], [-4.0, 1.55, 12.99], [-4.0, 0.0, 14.99], [-6.0, -7.24, 14.99], [-6.0, -8.53, 16.99], [-4.0, 1.55, 16.99], [-4.0, 0.0, 18.99], [-6.0, -7.24, 18.99], [-6.03, -8.51, 20.98], [-4.0, 1.51, 21.03], [-4.0, -0.16, 22.98], [-6.06, -7.14, 22.9], [-6.5, -8.27, 24.91], [-4.26, 1.56, 24.77], [-8.01, 5.27, 7.43], [-10.0, -1.75, 6.85], [-10.0, -2.87, 8.94], [-4.0, -9.85, 8.99], [-8.0, 5.67, 11.03], [-10.0, -1.58, 10.98], [-10.0, -2.84, 12.99], [-4.0, -9.83, 12.99], [0.0, 0.0, 14.99], [-10.0, -1.55, 14.99], [-10.0, -2.84, 16.99], [-4.0, -9.83, 16.99], [0.0, 0.0, 18.99], [-10.0, -1.55, 18.99], [-10.01, -2.82, 21.04], [-4.04, -9.79, 20.99], [-4.12, -11.24, 23.06], [-9.96, -1.65, 23.15], [-9.07, -2.19, 25.43], [-4.37, -9.61, 25.07], [-2.63, -3.78, 37.91], [-8.53, 0.53, 38.02], [-3.85, -5.77, 37.07], [-6.05, -4.38, 36.78], [-9.47, 0.35, 35.55], [-3.68, -3.95, 35.5], [-6.86, -4.52, 34.39], [-4.67, -5.91, 34.33], [-2.84, -3.82, 33.07], [-8.64, 0.47, 32.97], [-3.84, -5.78, 31.91], [-6.04, -4.4, 31.79], [-9.48, 0.36, 30.57], [-3.68, -3.95, 30.45], [-6.85, -4.57, 29.35], [-4.64, -5.91, 29.26], [-2.96, -3.79, 28.0], [-8.78, 0.51, 27.91], [-3.69, -5.87, 26.73], [-5.93, -4.43, 26.84], [-3.43, -0.36, 37.91], [-1.34, -1.75, 38.02], [-4.65, -2.36, 37.07], [-6.85, -0.96, 36.78], [-2.27, -1.93, 35.55], [-4.48, -0.54, 35.5], [-7.66, -1.11, 34.39], [-5.47, -2.49, 34.33], [-3.64, -0.41, 33.07], [-1.44, -1.8, 32.97], [-4.64, -2.37, 31.91], [-6.84, -0.98, 31.8], [-2.3, -1.9, 30.56], [-4.51, -0.54, 30.48], [-7.7, -1.08, 29.39], [-5.47, -2.49, 29.29], [-3.68, -0.45, 28.14], [-1.53, -1.8, 27.76], [-4.74, -2.2, 26.78], [-6.89, -0.81, 26.82], [-9.83, -1.5, 37.91], [-7.73, -2.88, 38.02], [-11.05, -3.5, 37.07], [-5.25, -7.79, 36.78], [-8.67, -3.07, 35.55], [-2.88, -7.37, 35.5], [-6.06, -7.93, 34.39], [-3.87, -9.32, 34.33], [-10.03, -1.55, 33.07], [-7.84, -2.94, 32.97], [-11.04, -3.51, 31.91], [-5.23, -7.81, 31.81], [-8.63, -3.08, 30.55], [-2.85, -7.38, 30.44], [-6.05, -7.95, 29.41], [-3.83, -9.34, 29.23], [-10.02, -1.6, 28.03], [-7.78, -2.9, 27.94], [-10.85, -3.53, 26.74], [-5.02, -7.91, 26.97], [-9.03, -4.91, 37.91], [-6.93, -6.3, 38.02], [-10.25, -6.91, 37.07], [-0.45, 0.17, 36.78], [-7.87, -6.48, 35.55], [-10.07, -5.09, 35.5], [-1.26, 0.03, 34.39], [-7.07, 4.33, 34.33], [-9.23, -4.96, 33.07], [-7.04, -6.35, 32.97], [-10.24, -6.92, 31.91], [-0.43, 0.15, 31.81], [-7.85, -6.5, 30.54], [-10.04, -5.11, 30.39], [-1.26, -0.0, 29.39], [-7.06, 4.3, 29.22], [-9.11, -5.01, 27.87], [-6.96, -6.43, 27.8], [-10.11, -6.92, 26.71], [-0.28, 0.14, 26.9], [-8.23, -8.33, 37.91], [-6.14, -9.71, 38.02], [-5.45, 1.05, 37.07], [-7.65, 2.45, 36.78], [-3.07, 1.49, 35.55], [-5.28, 2.87, 35.5], [-8.46, 2.3, 34.39], [-6.27, 0.92, 34.33], [-4.44, 3.0, 33.07], [-6.24, -9.76, 32.97], [-5.44, 1.04, 31.91], [-7.64, 2.43, 31.8], [-3.06, 1.48, 30.55], [-5.28, 2.87, 30.47], [-8.55, 2.32, 29.4], [-6.29, 0.95, 29.26], [-4.44, 3.0, 28.11], [-2.27, 1.57, 27.91], [-5.23, 1.06, 26.77], [-7.55, 2.48, 26.97]], "largest_force_eV_per_A": 0.022}, "notes_on_the_results": {"warnings": ["The joined cell has rearranged, moving an atom of Al in AlInP₂ by 1.2 Å, and another search could end elsewhere."]}, "run_times": ["structure search with the learned potential PET-MAD and D3 (200 atoms): 385 s on 16 vCPUs (Intel Xeon).", "r²SCAN+rVV10 potentials and edges of a bulk crystal in our DFT code (4 atoms): 5 s on 16 vCPUs (AMD EPYC).", "HSE06 band edges of a bulk crystal in our DFT code (4 atoms): 7 s on 16 vCPUs (AMD EPYC).", "r²SCAN+rVV10 relaxation of a slab in our DFT code, 5 runs (100 to 200 atoms): 44 to 664 s each on 16 vCPUs (AMD EPYC, Intel Xeon).", "r²SCAN+rVV10 single point of a slab in our DFT code, 2 runs (200 atoms): 244 to 260 s each on 60 vCPUs (Intel Xeon).", "r²SCAN+rVV10 single point of a slab in our DFT code, 3 runs (100 atoms): 115 to 147 s each on 16 vCPUs (AMD EPYC, Intel Xeon)."]}